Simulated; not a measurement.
{"series": "Thermal ALD from Ru(acac)2(CO)2 and NH3", "what_changes": "the film or its face", "about": "These values are gathered from the members' own records, and the series may have further members that aren't given here. A pair of members is compared in the methods that have both. The methods disagree on it if two put it in opposite orders, each by more than any stated margin, and it's otherwise too close to tell if one is within that margin. Signs are counted likewise. A percentage is null where the mean size is within the margin. Agreement between methods doesn't show that they're right.", "quantities": [{"quantity": "the lowest temperature at which the film grows, limited or not, in K", "methods_and_checks": ["Our own mean-field simulations of thermal ALD on one face of the film, every 25 °C from 50 to 650 °C, with rate constants from plane-wave DFT: rev-vdW-DF2's structures and vibrations, and each functional's single points. Doses are 10 Pa of the precursor for 2 s and 100 Pa of each co-reactant for 10 s. optB88-vdW is close kin to rev-vdW-DF2, and RPBE has no dispersion, which can give a molecule a false barrier to landing. The model has only the film's own surface and buries free carbon only where a quantity says so, so it can miss the decomposition that ends a real window. It assumes that by-products never return, so that an uphill cycle can run, that a dose of Si or B limits itself, and that just one layer of a compound film can react in a cycle, and mixes freely. It also assumes that H and a co-reactant's own species don't crowd the precursor's, though in DFT's layers they do. Many windows rest on that, so a note gives rev-vdW-DF2's value with shared crowding where it differs. Each cycle has its own list of steps, whose choice can change a carbon-bearing precursor's growth hundreds of times, and decide whether there is any. A full layer can jam, since a step's products need their whole size in it, which can give a false lack of growth. Growth can be very sensitive to those sizes: making one residue 7% smaller cut one cycle's a hundredfold, and giving fragments that differ only in H their own sizes, in place of one, moved some onsets by over 200 K, in several functionals alike. Growth counts as the film's where it's near its composition, the precursor doesn't go on depositing with its residues, and no one foreign solid stays favoured, with over one atom a nm² of its foreign elements on the face, through all the doses (in unlimited growth, the precursor's) of the last cycle, or of most of the last ones where they swing. One usually is after some dose, so a real film may be impure. Growth doesn't count as self-limited where a longer dose of the precursor, or of a co-reactant with Al or Zn, was found to raise the deposit steeply, to several layers. All four functionals put every checked deposition from a halide, a carbonyl or RuO4 too far uphill, by about half of its enthalpy's mean size, so a lack of growth, or etching, may be false even where they agree. This model missed our pass mark against published processes (70% of each outcome right, and temperatures within 50 K, better than guessing their median and 75% in order). So did an earlier version, whose cases guided its changes. It ran at its own doses, on flat faces, and is fitted to no case, but wasn't built blind to any. Growth counted, self-limited or not, at any temperature that the paper tried, unless one foreign solid stayed favoured. The figures are rev-vdW-DF2's. Its new cases are too few for a pass. Of 6 processes that grew the metal, it grew it in 3, but all of those are just old cases with one more dose. In 6 that grew an oxide or a nitride, it grew no metal, but nothing else either. For 7 precursors, its temperatures of decomposition were a mean 219 K from the published ones (42% of the absolute temperature; +162 K with its sign), or 120 K (23%; +40 K) if their carbon can become graphite, against 85 K for guessing their median. Many of the published ones are only upper bounds, and one is disputed. On the old cases, which are no test of the changes, it grew the metal in 19 of the 24 that did (RPBE in 4, and rev-vdW-DF2 in 2 if every adsorbate crowds every other), and wrongly in 3 of the 11 that didn't. It was off by 78 K (16%; +58 K) in 18 lowest reported temperatures of growth, against 47 K for guessing, and by 267 K (50%; +255 K) in 8 of decomposition, or 126 K (24%; +37 K) with graphite, against 86 K. Temperatures outside 50 to 650 °C count as those ends, and without graphite 9 of the 15 precursors didn't decompose below 650 °C. Most of the processes that grew the metal burn the ligands of Ru, Rh or Ir, and none confirms the model's growth from a chloride, or of a silicide or an aluminide. The model also missed our pass mark on published processes for Co, Cu, Ni, Pt, W and four nitrides, with no silicide or aluminide among them. They were listed beforehand, but the model was then changed after runs on closely related cycles, and a few weren't calculated. In rev-vdW-DF2 it grew the metal in 13 of 15 that did (7 if every adsorbate crowds every other, and 4 in RPBE), though two of those were only a Cu precursor's own decomposition. The count stayed at 13 until more of nitrogen's steps were added, which made it 14, but that came after these results had been seen, so the gain is no test. It grew the metal in just 2 of 12 more that had been set aside as poorer tests. It grew a conducting nitride in 2 of 10 that did, and only from 450 °C. Of 28 that gave an oxide, another nitride or nothing, it wrongly grew the conductor in 11 (4 with that crowding), and nothing in 14. With O₂ or O₃ as the only co-reactant, all 12 processes of Co, Cu, Ni and W really gave oxides, but it gave the metal in 7. It was off by a mean 122 K (23% of the absolute temperature; +89 K with its sign) in 11 lowest reported temperatures of growth, most of all on the nitrides, against 79 K for guessing their median. In 11 temperatures of decomposition, many only bounds and none on Cu or Ni, it was off by 264 K (51%; +264 K), or 135 K (26%; +84 K) with graphite, against 66 K. Those figures count as 650 °C the 2 that didn't grow below that, and the 7 that didn't decompose (1 with graphite)."], "members": [{"member": "Ru(0001)", "note": "None up to 923 K in RPBE. With shared crowding, 773 K. The cycles already deposit from 598 K in rev-vdW-DF2 (solid C), 623 K in r²SCAN+rVV10 (solid C) and 598 K in optB88-vdW (solid C), and only the favouring of that solid keeps this from counting. How much of it would form wasn't calculated. At 400 °C rev-vdW-DF2 favours solid C after Ru(acac)2(CO)2, by 0.90 eV an atom. The model keeps such atoms on top, for another dose to remove, so a real film may be less pure, or that solid. The precursor's carbon has no sink in the model's main runs, so any that stays shuts the face, and limits the growth by assumption. A lack of deposition by the precursor alone, or a window's upper end, is therefore no sign that it's stable. In the other limit, if its carbon can also become graphite with no barrier, which may be too easy, the precursor alone first goes on depositing at 175 °C in rev-vdW-DF2. Only bare C atoms and chains become graphite, so any other fragments can jam the face, and delay that by over 100 K.", "rev-vdW-DF2": 648.0, "r²SCAN+rVV10": 698.0, "optB88-vdW": 673.0}, {"member": "Ru(10-11)", "note": "None up to 923 K in RPBE. With shared crowding, 798 K. The cycles already deposit from 598 K in rev-vdW-DF2 (solid C), 623 K in r²SCAN+rVV10 (solid C) and 623 K in optB88-vdW (solid C), and only the favouring of that solid keeps this from counting. How much of it would form wasn't calculated. At 375 °C rev-vdW-DF2 favours solid C after Ru(acac)2(CO)2, by 0.71 eV an atom. The model keeps such atoms on top, for another dose to remove, so a real film may be less pure, or that solid. As the precursor lands, a ligand already lets go of much of its hold on the metal, so its binding includes that, and its first barriers aren't those of the whole molecule. Whether a search finds such a form is partly chance, and can make similar precursors' binding differ by over 2 eV. The precursor's carbon has no sink in the model's main runs, so any that stays shuts the face, and limits the growth by assumption. A lack of deposition by the precursor alone, or a window's upper end, is therefore no sign that it's stable. In the other limit, if its carbon can also become graphite with no barrier, which may be too easy, the precursor alone first goes on depositing at 150 °C in rev-vdW-DF2. Only bare C atoms and chains become graphite, so any other fragments can jam the face, and delay that by over 100 K.", "rev-vdW-DF2": 623.0, "r²SCAN+rVV10": 673.0, "optB88-vdW": 673.0}, {"member": "Ru(10-15)", "note": "None up to 923 K in RPBE. With shared crowding, 873 K. The cycles already deposit from 698 K in rev-vdW-DF2 (solid C), 748 K in r²SCAN+rVV10 (solid C) and 698 K in optB88-vdW (solid C), and only the favouring of that solid keeps this from counting. How much of it would form wasn't calculated. In the model all sites are alike, and each fragment and top has the best place that was found, so on this face every site can act as the step's edge, and the terraces have no paths of their own. The precursor's carbon has no sink in the model's main runs, so any that stays shuts the face, and limits the growth by assumption. A lack of deposition by the precursor alone, or a window's upper end, is therefore no sign that it's stable. In the other limit, if its carbon can also become graphite with no barrier, which may be too easy, the precursor alone first goes on depositing at 250 °C in rev-vdW-DF2. Only bare C atoms and chains become graphite, so any other fragments can jam the face, and delay that by over 100 K.", "rev-vdW-DF2": 748.0, "r²SCAN+rVV10": 773.0, "optB88-vdW": 723.0}], "agreement": {"margin": 25.0, "all methods": {"on_each_member's_sign": {"agree": 3, "disagree": 0}, "on_each_pair's_order": {"agree": 2, "disagree": 0, "too_close_to_tell": 1}}, "r²SCAN+rVV10 against rev-vdW-DF2": {"on_each_member's_sign": {"agree": 3, "disagree": 0}, "on_each_pair's_order": {"agree": 2, "disagree": 0, "too_close_to_tell": 1}, "mean_difference": 41.7, "mean_absolute_difference_as_percent_of_the_mean_size": 6.2, "mean_absolute_difference_in_changes_between_members_as_percent_of_their_mean_size": 20.0}, "optB88-vdW against rev-vdW-DF2": {"on_each_member's_sign": {"agree": 3, "disagree": 0}, "on_each_pair's_order": {"agree": 2, "disagree": 0, "too_close_to_tell": 1}, "mean_difference": 16.7, "mean_absolute_difference_as_percent_of_the_mean_size": 5.0, "mean_absolute_difference_in_changes_between_members_as_percent_of_their_mean_size": 60.0}}}, {"quantity": "the lowest temperature at which one dose of the precursor by itself leaves a C atom a nm² in broken ligands, in K", "methods_and_checks": ["Our own mean-field simulations of thermal ALD on one face of the film, every 25 °C from 50 to 650 °C, with rate constants from plane-wave DFT: rev-vdW-DF2's structures and vibrations, and each functional's single points. Doses are 10 Pa of the precursor for 2 s and 100 Pa of each co-reactant for 10 s. optB88-vdW is close kin to rev-vdW-DF2, and RPBE has no dispersion, which can give a molecule a false barrier to landing. The model has only the film's own surface and buries free carbon only where a quantity says so, so it can miss the decomposition that ends a real window. It assumes that by-products never return, so that an uphill cycle can run, that a dose of Si or B limits itself, and that just one layer of a compound film can react in a cycle, and mixes freely. It also assumes that H and a co-reactant's own species don't crowd the precursor's, though in DFT's layers they do. Many windows rest on that, so a note gives rev-vdW-DF2's value with shared crowding where it differs. Each cycle has its own list of steps, whose choice can change a carbon-bearing precursor's growth hundreds of times, and decide whether there is any. A full layer can jam, since a step's products need their whole size in it, which can give a false lack of growth. Growth can be very sensitive to those sizes: making one residue 7% smaller cut one cycle's a hundredfold, and giving fragments that differ only in H their own sizes, in place of one, moved some onsets by over 200 K, in several functionals alike. Growth counts as the film's where it's near its composition, the precursor doesn't go on depositing with its residues, and no one foreign solid stays favoured, with over one atom a nm² of its foreign elements on the face, through all the doses (in unlimited growth, the precursor's) of the last cycle, or of most of the last ones where they swing. One usually is after some dose, so a real film may be impure. Growth doesn't count as self-limited where a longer dose of the precursor, or of a co-reactant with Al or Zn, was found to raise the deposit steeply, to several layers. All four functionals put every checked deposition from a halide, a carbonyl or RuO4 too far uphill, by about half of its enthalpy's mean size, so a lack of growth, or etching, may be false even where they agree. This model missed our pass mark against published processes (70% of each outcome right, and temperatures within 50 K, better than guessing their median and 75% in order). So did an earlier version, whose cases guided its changes. It ran at its own doses, on flat faces, and is fitted to no case, but wasn't built blind to any. Growth counted, self-limited or not, at any temperature that the paper tried, unless one foreign solid stayed favoured. The figures are rev-vdW-DF2's. Its new cases are too few for a pass. Of 6 processes that grew the metal, it grew it in 3, but all of those are just old cases with one more dose. In 6 that grew an oxide or a nitride, it grew no metal, but nothing else either. For 7 precursors, its temperatures of decomposition were a mean 219 K from the published ones (42% of the absolute temperature; +162 K with its sign), or 120 K (23%; +40 K) if their carbon can become graphite, against 85 K for guessing their median. Many of the published ones are only upper bounds, and one is disputed. On the old cases, which are no test of the changes, it grew the metal in 19 of the 24 that did (RPBE in 4, and rev-vdW-DF2 in 2 if every adsorbate crowds every other), and wrongly in 3 of the 11 that didn't. It was off by 78 K (16%; +58 K) in 18 lowest reported temperatures of growth, against 47 K for guessing, and by 267 K (50%; +255 K) in 8 of decomposition, or 126 K (24%; +37 K) with graphite, against 86 K. Temperatures outside 50 to 650 °C count as those ends, and without graphite 9 of the 15 precursors didn't decompose below 650 °C. Most of the processes that grew the metal burn the ligands of Ru, Rh or Ir, and none confirms the model's growth from a chloride, or of a silicide or an aluminide. The model also missed our pass mark on published processes for Co, Cu, Ni, Pt, W and four nitrides, with no silicide or aluminide among them. They were listed beforehand, but the model was then changed after runs on closely related cycles, and a few weren't calculated. In rev-vdW-DF2 it grew the metal in 13 of 15 that did (7 if every adsorbate crowds every other, and 4 in RPBE), though two of those were only a Cu precursor's own decomposition. The count stayed at 13 until more of nitrogen's steps were added, which made it 14, but that came after these results had been seen, so the gain is no test. It grew the metal in just 2 of 12 more that had been set aside as poorer tests. It grew a conducting nitride in 2 of 10 that did, and only from 450 °C. Of 28 that gave an oxide, another nitride or nothing, it wrongly grew the conductor in 11 (4 with that crowding), and nothing in 14. With O₂ or O₃ as the only co-reactant, all 12 processes of Co, Cu, Ni and W really gave oxides, but it gave the metal in 7. It was off by a mean 122 K (23% of the absolute temperature; +89 K with its sign) in 11 lowest reported temperatures of growth, most of all on the nitrides, against 79 K for guessing their median. In 11 temperatures of decomposition, many only bounds and none on Cu or Ni, it was off by 264 K (51%; +264 K), or 135 K (26%; +84 K) with graphite, against 66 K. Those figures count as 650 °C the 2 that didn't grow below that, and the 7 that didn't decompose (1 with graphite)."], "members": [{"member": "Ru(0001)", "note": "None up to 923 K in RPBE. Perhaps lower in rev-vdW-DF2, r²SCAN+rVV10 and optB88-vdW. The precursor's carbon has no sink in the model's main runs, so any that stays shuts the face, and limits the growth by assumption. A lack of deposition by the precursor alone, or a window's upper end, is therefore no sign that it's stable. In the other limit, if its carbon can also become graphite with no barrier, which may be too easy, the precursor alone first goes on depositing at 175 °C in rev-vdW-DF2. Only bare C atoms and chains become graphite, so any other fragments can jam the face, and delay that by over 100 K.", "rev-vdW-DF2": 323.0, "r²SCAN+rVV10": 323.0, "optB88-vdW": 323.0}, {"member": "Ru(10-11)", "note": "Perhaps lower in rev-vdW-DF2, r²SCAN+rVV10, optB88-vdW and RPBE. As the precursor lands, a ligand already lets go of much of its hold on the metal, so its binding includes that, and its first barriers aren't those of the whole molecule. Whether a search finds such a form is partly chance, and can make similar precursors' binding differ by over 2 eV. The precursor's carbon has no sink in the model's main runs, so any that stays shuts the face, and limits the growth by assumption. A lack of deposition by the precursor alone, or a window's upper end, is therefore no sign that it's stable. In the other limit, if its carbon can also become graphite with no barrier, which may be too easy, the precursor alone first goes on depositing at 150 °C in rev-vdW-DF2. Only bare C atoms and chains become graphite, so any other fragments can jam the face, and delay that by over 100 K.", "rev-vdW-DF2": 323.0, "r²SCAN+rVV10": 323.0, "optB88-vdW": 323.0, "RPBE": 323.0}, {"member": "Ru(10-15)", "note": "Perhaps lower in rev-vdW-DF2, r²SCAN+rVV10, optB88-vdW and RPBE. In the model all sites are alike, and each fragment and top has the best place that was found, so on this face every site can act as the step's edge, and the terraces have no paths of their own. The precursor's carbon has no sink in the model's main runs, so any that stays shuts the face, and limits the growth by assumption. A lack of deposition by the precursor alone, or a window's upper end, is therefore no sign that it's stable. In the other limit, if its carbon can also become graphite with no barrier, which may be too easy, the precursor alone first goes on depositing at 250 °C in rev-vdW-DF2. Only bare C atoms and chains become graphite, so any other fragments can jam the face, and delay that by over 100 K.", "rev-vdW-DF2": 323.0, "r²SCAN+rVV10": 323.0, "optB88-vdW": 323.0, "RPBE": 323.0}], "agreement": {"margin": 25.0, "all methods but RPBE": {"on_each_member's_sign": {"agree": 3, "disagree": 0}, "on_each_pair's_order": {"agree": 0, "disagree": 0, "too_close_to_tell": 3}}, "all methods": {"on_each_member's_sign": {"agree": 3, "disagree": 0}, "on_each_pair's_order": {"agree": 0, "disagree": 0, "too_close_to_tell": 3}}, "r²SCAN+rVV10 against rev-vdW-DF2": {"on_each_member's_sign": {"agree": 3, "disagree": 0}, "on_each_pair's_order": {"agree": 0, "disagree": 0, "too_close_to_tell": 3}, "mean_difference": 0.0, "mean_absolute_difference_as_percent_of_the_mean_size": 0.0, "mean_absolute_difference_in_changes_between_members_as_percent_of_their_mean_size": null}, "optB88-vdW against rev-vdW-DF2": {"on_each_member's_sign": {"agree": 3, "disagree": 0}, "on_each_pair's_order": {"agree": 0, "disagree": 0, "too_close_to_tell": 3}, "mean_difference": 0.0, "mean_absolute_difference_as_percent_of_the_mean_size": 0.0, "mean_absolute_difference_in_changes_between_members_as_percent_of_their_mean_size": null}, "RPBE against rev-vdW-DF2": {"on_each_member's_sign": {"agree": 2, "disagree": 0}, "on_each_pair's_order": {"agree": 0, "disagree": 0, "too_close_to_tell": 1}, "mean_difference": 0.0, "mean_absolute_difference_as_percent_of_the_mean_size": 0.0, "mean_absolute_difference_in_changes_between_members_as_percent_of_their_mean_size": null}}}, {"quantity": "the lowest temperature at which the precursor by itself goes on depositing if its carbon can also become graphite with no barrier, in K", "methods_and_checks": ["Our own mean-field simulations of thermal ALD on one face of the film, every 25 °C from 50 to 650 °C, with rate constants from plane-wave DFT: rev-vdW-DF2's structures and vibrations, and each functional's single points. Doses are 10 Pa of the precursor for 2 s and 100 Pa of each co-reactant for 10 s. optB88-vdW is close kin to rev-vdW-DF2, and RPBE has no dispersion, which can give a molecule a false barrier to landing. The model has only the film's own surface and buries free carbon only where a quantity says so, so it can miss the decomposition that ends a real window. It assumes that by-products never return, so that an uphill cycle can run, that a dose of Si or B limits itself, and that just one layer of a compound film can react in a cycle, and mixes freely. It also assumes that H and a co-reactant's own species don't crowd the precursor's, though in DFT's layers they do. Many windows rest on that, so a note gives rev-vdW-DF2's value with shared crowding where it differs. Each cycle has its own list of steps, whose choice can change a carbon-bearing precursor's growth hundreds of times, and decide whether there is any. A full layer can jam, since a step's products need their whole size in it, which can give a false lack of growth. Growth can be very sensitive to those sizes: making one residue 7% smaller cut one cycle's a hundredfold, and giving fragments that differ only in H their own sizes, in place of one, moved some onsets by over 200 K, in several functionals alike. Growth counts as the film's where it's near its composition, the precursor doesn't go on depositing with its residues, and no one foreign solid stays favoured, with over one atom a nm² of its foreign elements on the face, through all the doses (in unlimited growth, the precursor's) of the last cycle, or of most of the last ones where they swing. One usually is after some dose, so a real film may be impure. Growth doesn't count as self-limited where a longer dose of the precursor, or of a co-reactant with Al or Zn, was found to raise the deposit steeply, to several layers. All four functionals put every checked deposition from a halide, a carbonyl or RuO4 too far uphill, by about half of its enthalpy's mean size, so a lack of growth, or etching, may be false even where they agree. This model missed our pass mark against published processes (70% of each outcome right, and temperatures within 50 K, better than guessing their median and 75% in order). So did an earlier version, whose cases guided its changes. It ran at its own doses, on flat faces, and is fitted to no case, but wasn't built blind to any. Growth counted, self-limited or not, at any temperature that the paper tried, unless one foreign solid stayed favoured. The figures are rev-vdW-DF2's. Its new cases are too few for a pass. Of 6 processes that grew the metal, it grew it in 3, but all of those are just old cases with one more dose. In 6 that grew an oxide or a nitride, it grew no metal, but nothing else either. For 7 precursors, its temperatures of decomposition were a mean 219 K from the published ones (42% of the absolute temperature; +162 K with its sign), or 120 K (23%; +40 K) if their carbon can become graphite, against 85 K for guessing their median. Many of the published ones are only upper bounds, and one is disputed. On the old cases, which are no test of the changes, it grew the metal in 19 of the 24 that did (RPBE in 4, and rev-vdW-DF2 in 2 if every adsorbate crowds every other), and wrongly in 3 of the 11 that didn't. It was off by 78 K (16%; +58 K) in 18 lowest reported temperatures of growth, against 47 K for guessing, and by 267 K (50%; +255 K) in 8 of decomposition, or 126 K (24%; +37 K) with graphite, against 86 K. Temperatures outside 50 to 650 °C count as those ends, and without graphite 9 of the 15 precursors didn't decompose below 650 °C. Most of the processes that grew the metal burn the ligands of Ru, Rh or Ir, and none confirms the model's growth from a chloride, or of a silicide or an aluminide. The model also missed our pass mark on published processes for Co, Cu, Ni, Pt, W and four nitrides, with no silicide or aluminide among them. They were listed beforehand, but the model was then changed after runs on closely related cycles, and a few weren't calculated. In rev-vdW-DF2 it grew the metal in 13 of 15 that did (7 if every adsorbate crowds every other, and 4 in RPBE), though two of those were only a Cu precursor's own decomposition. The count stayed at 13 until more of nitrogen's steps were added, which made it 14, but that came after these results had been seen, so the gain is no test. It grew the metal in just 2 of 12 more that had been set aside as poorer tests. It grew a conducting nitride in 2 of 10 that did, and only from 450 °C. Of 28 that gave an oxide, another nitride or nothing, it wrongly grew the conductor in 11 (4 with that crowding), and nothing in 14. With O₂ or O₃ as the only co-reactant, all 12 processes of Co, Cu, Ni and W really gave oxides, but it gave the metal in 7. It was off by a mean 122 K (23% of the absolute temperature; +89 K with its sign) in 11 lowest reported temperatures of growth, most of all on the nitrides, against 79 K for guessing their median. In 11 temperatures of decomposition, many only bounds and none on Cu or Ni, it was off by 264 K (51%; +264 K), or 135 K (26%; +84 K) with graphite, against 66 K. Those figures count as 650 °C the 2 that didn't grow below that, and the 7 that didn't decompose (1 with graphite)."], "members": [{"member": "Ru(0001)", "note": "No temperature can be given in RPBE. The precursor's carbon has no sink in the model's main runs, so any that stays shuts the face, and limits the growth by assumption. A lack of deposition by the precursor alone, or a window's upper end, is therefore no sign that it's stable. In the other limit, if its carbon can also become graphite with no barrier, which may be too easy, the precursor alone first goes on depositing at 175 °C in rev-vdW-DF2. Only bare C atoms and chains become graphite, so any other fragments can jam the face, and delay that by over 100 K.", "rev-vdW-DF2": 448.0, "r²SCAN+rVV10": 473.0, "optB88-vdW": 423.0}, {"member": "Ru(10-11)", "note": "No temperature can be given in RPBE. With shared crowding, 398 K. As the precursor lands, a ligand already lets go of much of its hold on the metal, so its binding includes that, and its first barriers aren't those of the whole molecule. Whether a search finds such a form is partly chance, and can make similar precursors' binding differ by over 2 eV. The precursor's carbon has no sink in the model's main runs, so any that stays shuts the face, and limits the growth by assumption. A lack of deposition by the precursor alone, or a window's upper end, is therefore no sign that it's stable. In the other limit, if its carbon can also become graphite with no barrier, which may be too easy, the precursor alone first goes on depositing at 150 °C in rev-vdW-DF2. Only bare C atoms and chains become graphite, so any other fragments can jam the face, and delay that by over 100 K.", "rev-vdW-DF2": 423.0, "r²SCAN+rVV10": 448.0, "optB88-vdW": 423.0}, {"member": "Ru(10-15)", "note": "No temperature can be given in RPBE. With shared crowding, 548 K. In the model all sites are alike, and each fragment and top has the best place that was found, so on this face every site can act as the step's edge, and the terraces have no paths of their own. The precursor's carbon has no sink in the model's main runs, so any that stays shuts the face, and limits the growth by assumption. A lack of deposition by the precursor alone, or a window's upper end, is therefore no sign that it's stable. In the other limit, if its carbon can also become graphite with no barrier, which may be too easy, the precursor alone first goes on depositing at 250 °C in rev-vdW-DF2. Only bare C atoms and chains become graphite, so any other fragments can jam the face, and delay that by over 100 K.", "rev-vdW-DF2": 523.0, "r²SCAN+rVV10": 548.0, "optB88-vdW": 523.0}], "agreement": {"margin": 25.0, "all methods": {"on_each_member's_sign": {"agree": 3, "disagree": 0}, "on_each_pair's_order": {"agree": 2, "disagree": 0, "too_close_to_tell": 1}}, "r²SCAN+rVV10 against rev-vdW-DF2": {"on_each_member's_sign": {"agree": 3, "disagree": 0}, "on_each_pair's_order": {"agree": 2, "disagree": 0, "too_close_to_tell": 1}, "mean_difference": 25.0, "mean_absolute_difference_as_percent_of_the_mean_size": 5.4, "mean_absolute_difference_in_changes_between_members_as_percent_of_their_mean_size": 0.0}, "optB88-vdW against rev-vdW-DF2": {"on_each_member's_sign": {"agree": 3, "disagree": 0}, "on_each_pair's_order": {"agree": 2, "disagree": 0, "too_close_to_tell": 1}, "mean_difference": -8.33, "mean_absolute_difference_as_percent_of_the_mean_size": 1.8, "mean_absolute_difference_in_changes_between_members_as_percent_of_their_mean_size": 25.0}}}, {"quantity": "the width of the film's window of self-limited growth up to 400 °C, in K (25 for each temperature in it)", "methods_and_checks": ["Our own mean-field simulations of thermal ALD on one face of the film, every 25 °C from 50 to 650 °C, with rate constants from plane-wave DFT: rev-vdW-DF2's structures and vibrations, and each functional's single points. Doses are 10 Pa of the precursor for 2 s and 100 Pa of each co-reactant for 10 s. optB88-vdW is close kin to rev-vdW-DF2, and RPBE has no dispersion, which can give a molecule a false barrier to landing. The model has only the film's own surface and buries free carbon only where a quantity says so, so it can miss the decomposition that ends a real window. It assumes that by-products never return, so that an uphill cycle can run, that a dose of Si or B limits itself, and that just one layer of a compound film can react in a cycle, and mixes freely. It also assumes that H and a co-reactant's own species don't crowd the precursor's, though in DFT's layers they do. Many windows rest on that, so a note gives rev-vdW-DF2's value with shared crowding where it differs. Each cycle has its own list of steps, whose choice can change a carbon-bearing precursor's growth hundreds of times, and decide whether there is any. A full layer can jam, since a step's products need their whole size in it, which can give a false lack of growth. Growth can be very sensitive to those sizes: making one residue 7% smaller cut one cycle's a hundredfold, and giving fragments that differ only in H their own sizes, in place of one, moved some onsets by over 200 K, in several functionals alike. Growth counts as the film's where it's near its composition, the precursor doesn't go on depositing with its residues, and no one foreign solid stays favoured, with over one atom a nm² of its foreign elements on the face, through all the doses (in unlimited growth, the precursor's) of the last cycle, or of most of the last ones where they swing. One usually is after some dose, so a real film may be impure. Growth doesn't count as self-limited where a longer dose of the precursor, or of a co-reactant with Al or Zn, was found to raise the deposit steeply, to several layers. All four functionals put every checked deposition from a halide, a carbonyl or RuO4 too far uphill, by about half of its enthalpy's mean size, so a lack of growth, or etching, may be false even where they agree. This model missed our pass mark against published processes (70% of each outcome right, and temperatures within 50 K, better than guessing their median and 75% in order). So did an earlier version, whose cases guided its changes. It ran at its own doses, on flat faces, and is fitted to no case, but wasn't built blind to any. Growth counted, self-limited or not, at any temperature that the paper tried, unless one foreign solid stayed favoured. The figures are rev-vdW-DF2's. Its new cases are too few for a pass. Of 6 processes that grew the metal, it grew it in 3, but all of those are just old cases with one more dose. In 6 that grew an oxide or a nitride, it grew no metal, but nothing else either. For 7 precursors, its temperatures of decomposition were a mean 219 K from the published ones (42% of the absolute temperature; +162 K with its sign), or 120 K (23%; +40 K) if their carbon can become graphite, against 85 K for guessing their median. Many of the published ones are only upper bounds, and one is disputed. On the old cases, which are no test of the changes, it grew the metal in 19 of the 24 that did (RPBE in 4, and rev-vdW-DF2 in 2 if every adsorbate crowds every other), and wrongly in 3 of the 11 that didn't. It was off by 78 K (16%; +58 K) in 18 lowest reported temperatures of growth, against 47 K for guessing, and by 267 K (50%; +255 K) in 8 of decomposition, or 126 K (24%; +37 K) with graphite, against 86 K. Temperatures outside 50 to 650 °C count as those ends, and without graphite 9 of the 15 precursors didn't decompose below 650 °C. Most of the processes that grew the metal burn the ligands of Ru, Rh or Ir, and none confirms the model's growth from a chloride, or of a silicide or an aluminide. The model also missed our pass mark on published processes for Co, Cu, Ni, Pt, W and four nitrides, with no silicide or aluminide among them. They were listed beforehand, but the model was then changed after runs on closely related cycles, and a few weren't calculated. In rev-vdW-DF2 it grew the metal in 13 of 15 that did (7 if every adsorbate crowds every other, and 4 in RPBE), though two of those were only a Cu precursor's own decomposition. The count stayed at 13 until more of nitrogen's steps were added, which made it 14, but that came after these results had been seen, so the gain is no test. It grew the metal in just 2 of 12 more that had been set aside as poorer tests. It grew a conducting nitride in 2 of 10 that did, and only from 450 °C. Of 28 that gave an oxide, another nitride or nothing, it wrongly grew the conductor in 11 (4 with that crowding), and nothing in 14. With O₂ or O₃ as the only co-reactant, all 12 processes of Co, Cu, Ni and W really gave oxides, but it gave the metal in 7. It was off by a mean 122 K (23% of the absolute temperature; +89 K with its sign) in 11 lowest reported temperatures of growth, most of all on the nitrides, against 79 K for guessing their median. In 11 temperatures of decomposition, many only bounds and none on Cu or Ni, it was off by 264 K (51%; +264 K), or 135 K (26%; +84 K) with graphite, against 66 K. Those figures count as 650 °C the 2 that didn't grow below that, and the 7 that didn't decompose (1 with graphite)."], "members": [{"member": "Ru(0001)", "note": "With shared crowding, 0 K. The precursor's own deposition leaves 0 K of rev-vdW-DF2's window if its carbon can also become graphite with no barrier. At 400 °C rev-vdW-DF2 favours solid C after Ru(acac)2(CO)2, by 0.90 eV an atom. The model keeps such atoms on top, for another dose to remove, so a real film may be less pure, or that solid. The precursor's carbon has no sink in the model's main runs, so any that stays shuts the face, and limits the growth by assumption. A lack of deposition by the precursor alone, or a window's upper end, is therefore no sign that it's stable. In the other limit, if its carbon can also become graphite with no barrier, which may be too easy, the precursor alone first goes on depositing at 175 °C in rev-vdW-DF2. Only bare C atoms and chains become graphite, so any other fragments can jam the face, and delay that by over 100 K.", "rev-vdW-DF2": 50.0, "r²SCAN+rVV10": 0.0, "optB88-vdW": 25.0, "RPBE": 0.0}, {"member": "Ru(10-11)", "note": "With shared crowding, 0 K. The precursor's own deposition leaves 0 K of rev-vdW-DF2's window if its carbon can also become graphite with no barrier. At 375 °C rev-vdW-DF2 favours solid C after Ru(acac)2(CO)2, by 0.71 eV an atom. The model keeps such atoms on top, for another dose to remove, so a real film may be less pure, or that solid. As the precursor lands, a ligand already lets go of much of its hold on the metal, so its binding includes that, and its first barriers aren't those of the whole molecule. Whether a search finds such a form is partly chance, and can make similar precursors' binding differ by over 2 eV. The precursor's carbon has no sink in the model's main runs, so any that stays shuts the face, and limits the growth by assumption. A lack of deposition by the precursor alone, or a window's upper end, is therefore no sign that it's stable. In the other limit, if its carbon can also become graphite with no barrier, which may be too easy, the precursor alone first goes on depositing at 150 °C in rev-vdW-DF2. Only bare C atoms and chains become graphite, so any other fragments can jam the face, and delay that by over 100 K.", "rev-vdW-DF2": 75.0, "r²SCAN+rVV10": 25.0, "optB88-vdW": 25.0, "RPBE": 0.0}, {"member": "Ru(10-15)", "note": "In the model all sites are alike, and each fragment and top has the best place that was found, so on this face every site can act as the step's edge, and the terraces have no paths of their own. The precursor's carbon has no sink in the model's main runs, so any that stays shuts the face, and limits the growth by assumption. A lack of deposition by the precursor alone, or a window's upper end, is therefore no sign that it's stable. In the other limit, if its carbon can also become graphite with no barrier, which may be too easy, the precursor alone first goes on depositing at 250 °C in rev-vdW-DF2. Only bare C atoms and chains become graphite, so any other fragments can jam the face, and delay that by over 100 K.", "rev-vdW-DF2": 0.0, "r²SCAN+rVV10": 0.0, "optB88-vdW": 0.0, "RPBE": 0.0}], "agreement": {"margin": 25.0, "all methods but RPBE": {"on_each_member's_sign": {"agree": 0, "disagree": 0, "too_close_to_tell": 3}, "on_each_pair's_order": {"agree": 0, "disagree": 0, "too_close_to_tell": 3}}, "all methods": {"on_each_member's_sign": {"agree": 0, "disagree": 0, "too_close_to_tell": 3}, "on_each_pair's_order": {"agree": 0, "disagree": 0, "too_close_to_tell": 3}}, "r²SCAN+rVV10 against rev-vdW-DF2": {"on_each_member's_sign": {"agree": 0, "disagree": 0, "too_close_to_tell": 3}, "on_each_pair's_order": {"agree": 0, "disagree": 0, "too_close_to_tell": 3}, "mean_difference": -33.3, "mean_absolute_difference_as_percent_of_the_mean_size": 80.0, "mean_absolute_difference_in_changes_between_members_as_percent_of_their_mean_size": 66.7}, "optB88-vdW against rev-vdW-DF2": {"on_each_member's_sign": {"agree": 0, "disagree": 0, "too_close_to_tell": 3}, "on_each_pair's_order": {"agree": 0, "disagree": 0, "too_close_to_tell": 3}, "mean_difference": -25.0, "mean_absolute_difference_as_percent_of_the_mean_size": 60.0, "mean_absolute_difference_in_changes_between_members_as_percent_of_their_mean_size": 66.7}, "RPBE against rev-vdW-DF2": {"on_each_member's_sign": {"agree": 0, "disagree": 0, "too_close_to_tell": 3}, "on_each_pair's_order": {"agree": 0, "disagree": 0, "too_close_to_tell": 3}, "mean_difference": -41.7, "mean_absolute_difference_as_percent_of_the_mean_size": 100.0, "mean_absolute_difference_in_changes_between_members_as_percent_of_their_mean_size": 100.0}}}]}